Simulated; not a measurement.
{"material": "amorphous Si₇₃Y₂₇ oxide", "family": "silicate, aluminate and oxynitride glasses", "design": {"Al": 0, "Mg": 0, "Sr": 0, "La": 0, "Y": 27, "Sc": 0, "Ta": 0, "Ti": 0, "nitrogen": 0}, "nominal_atomic_percent": {"Si": 25.48, "Y": 9.42, "O": 65.1}, "method": "One small cell of this glass, which a learned potential quenched from the melt. r²SCAN in the DFT code relaxed the atoms without spin, in a cell whose volume the potential had set, and HSE06 was run on the result. A gap lies between a cell's highest filled and lowest empty levels at Γ, so tail and defect states count. The formation energy is from the elements' crystals and O₂ and N₂ molecules, with no correction. The quench is many orders of magnitude faster than any real melt's, and the glass has no hydrogen or pores, so a deposited film may be denser or lighter. This composition may crystallise or unmix when it is really melted.", "check_against_measurements": "None of these values has been checked against measurements.", "atoms_in_the_cell": {"O": 51, "Si": 21, "Y": 6}, "shows_crystalline_order": false, "formation_energy_ev_per_atom": -3.097, "r2scan_gap_ev": 4.583, "hse06_gap_ev": 5.661, "relaxation": {"converged": true, "steps": 8, "energy_change_ev": -0.106, "largest_force_left_ev_per_angstrom": 0.037}, "structure_from_the_learned_potential": {"cubic_cell_side_angstrom": 10.397, "positions_angstrom": {"O": [[9.277, 10.364, 1.252], [8.965, 4.601, 7.945], [2.544, 8.575, 4.106], [6.215, 6.805, 4.709], [8.52, 7.762, 1.303], [0.794, 7.298, 2.675], [5.383, 4.133, 8.561], [5.058, 6.808, 8.974], [5.85, 4.072, 4.531], [8.992, 7.085, 6.805], [0.187, 4.391, 0.463], [6.77, 0.613, 0.92], [5.524, 1.736, 7.344], [7.191, 1.191, 5.459], [5.715, 1.636, 3.382], [1.56, 1.009, 3.864], [4.12, 0.92, 1.025], [7.143, 5.478, 10.082], [2.877, 7.906, 10.224], [8.093, 5.023, 5.432], [3.491, 3.282, 6.889], [1.332, 3.518, 2.762], [8.564, 2.64, 0.61], [2.288, 0.024, 9.683], [8.224, 9.153, 9.509], [1.753, 5.176, 7.298], [10.049, 8.72, 4.985], [8.27, 1.621, 2.96], [2.76, 4.827, 0.876], [3.59, 7.045, 6.627], [5.121, 9.349, 2.356], [3.529, 2.582, 3.957], [8.469, 1.251, 8.483], [4.832, 6.618, 1.135], [1.09, 7.768, 7.106], [1.609, 6.255, 5.009], [7.464, 5.595, 2.89], [3.295, 6.165, 3.109], [0.331, 8.643, 10.373], [3.849, 2.167, 9.237], [7.357, 9.7, 3.633], [4.823, 4.106, 2.216], [1.381, 3.26, 5.385], [6.799, 6.042, 7.446], [2.065, 9.691, 1.727], [9.568, 9.556, 7.357], [1.855, 2.331, 0.531], [6.859, 9.786, 7.386], [1.106, 2.71, 7.988], [4.981, 10.015, 5.652], [5.252, 9.054, 10.264]], "Si": [[4.459, 7.617, 10.258], [5.351, 10.234, 1.007], [2.98, 1.359, 10.293], [1.867, 9.138, 0.238], [4.566, 2.856, 7.991], [3.909, 5.419, 1.838], [8.344, 5.63, 6.922], [1.507, 3.805, 1.157], [1.857, 2.603, 4.006], [6.125, 5.52, 8.869], [6.077, 0.53, 6.454], [6.897, 5.331, 4.395], [9.178, 8.931, 0.377], [1.876, 3.595, 6.916], [2.063, 6.585, 6.535], [2.029, 7.071, 3.671], [8.216, 1.28, 1.348], [10.064, 8.278, 6.508], [5.006, 3.132, 3.517], [8.319, 10.108, 8.181], [7.154, 0.869, 3.875]], "Y": [[5.469, 7.811, 6.559], [6.744, 7.859, 2.756], [8.693, 5.372, 1.086], [0.394, 9.464, 3.19], [3.622, 10.355, 3.659], [9.677, 2.929, 9.048]]}}, "structure_relaxed_by_dft": {"cubic_cell_side_angstrom": 10.397, "positions_angstrom": {"O": [[9.255, 10.387, 1.212], [8.947, 4.605, 7.961], [2.554, 8.578, 4.134], [6.219, 6.81, 4.719], [8.531, 7.776, 1.338], [0.838, 7.33, 2.653], [5.415, 4.117, 8.557], [5.019, 6.784, 8.981], [5.836, 4.077, 4.538], [9.009, 7.074, 6.779], [0.17, 4.359, 0.467], [6.763, 0.592, 0.914], [5.55, 1.724, 7.348], [7.21, 1.22, 5.453], [5.718, 1.654, 3.376], [1.541, 1.035, 3.826], [4.13, 0.902, 0.991], [7.117, 5.483, 10.105], [2.866, 7.914, 10.225], [8.073, 5.006, 5.459], [3.516, 3.302, 6.877], [1.338, 3.562, 2.773], [8.524, 2.675, 0.598], [2.264, 0.036, 9.687], [8.232, 9.069, 9.484], [1.746, 5.175, 7.289], [10.041, 8.693, 4.957], [8.257, 1.648, 2.936], [2.732, 4.86, 0.886], [3.587, 7.019, 6.591], [5.129, 9.351, 2.35], [3.526, 2.587, 3.97], [8.495, 1.188, 8.567], [4.808, 6.612, 1.137], [1.106, 7.774, 7.084], [1.573, 6.265, 4.998], [7.464, 5.574, 2.911], [3.304, 6.163, 3.143], [0.334, 8.663, 0.013], [3.836, 2.163, 9.212], [7.382, 9.732, 3.647], [4.806, 4.109, 2.22], [1.392, 3.266, 5.39], [6.798, 6.074, 7.468], [2.096, 9.695, 1.747], [9.596, 9.556, 7.34], [1.884, 2.335, 0.563], [6.89, 9.781, 7.369], [1.132, 2.715, 7.987], [5.019, 10.007, 5.651], [5.251, 9.033, 10.257]], "Si": [[4.441, 7.606, 10.263], [5.349, 10.217, 0.996], [2.982, 1.364, 10.282], [1.874, 9.155, 0.256], [4.585, 2.851, 7.98], [3.891, 5.423, 1.856], [8.339, 5.632, 6.936], [1.507, 3.809, 1.163], [1.851, 2.615, 4.002], [6.121, 5.528, 8.874], [6.112, 0.53, 6.442], [6.891, 5.327, 4.415], [9.171, 8.929, 0.378], [1.898, 3.596, 6.917], [2.048, 6.571, 6.519], [2.033, 7.083, 3.681], [8.196, 1.302, 1.323], [10.077, 8.271, 6.484], [4.991, 3.139, 3.524], [8.34, 10.067, 8.187], [7.161, 0.904, 3.871]], "Y": [[5.437, 7.832, 6.553], [6.783, 7.899, 2.798], [8.662, 5.267, 1.111], [0.368, 9.452, 3.174], [3.566, 10.347, 3.619], [9.689, 2.914, 9.007]]}}, "run_times": ["a learned potential's quench at 7 K/ps in LAMMPS, 4 melts to a run, 4 runs (401 atoms): 3,429 to 5,124 s each on 4 vCPUs (AMD EPYC).", "a learned potential's quench of 6 small cells in LAMMPS (80 atoms): 300 s on 4 vCPUs (AMD EPYC).", "r²SCAN relaxation, 6 runs (78 to 83 atoms): 43 to 72 s each on 16 vCPUs (AMD EPYC, Intel Xeon).", "r²SCAN single point, 6 runs (78 to 83 atoms): 6 to 10 s each on 16 vCPUs (AMD EPYC, Intel Xeon).", "HSE06 single point, 6 runs (78 to 83 atoms): 12 to 21 s each on 16 vCPUs (AMD EPYC)."]}